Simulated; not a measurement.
{"property": "segregation of a dopant, solute or vacancy to a planar fault", "host": "InAs", "host_structure": "zinc-blende", "fault": "antiphase boundary on (1 1 0)", "guest": "Ge on a site of In, at a charge of +1", "series": ["Guests on sites of In at the antiphase boundary on (1 1 0) in zinc-blende InAs"], "definition": "A segregation energy is that of the cell with the guest at a site, less that with it at the reference, 7.5 Å from the fault's middle. A negative one means that the fault binds the guest. The two elements change places across the boundary, so that as built like atoms bond, as many of each. As the clean fault relaxed, its two sides moved 0.6 Å sideways from the ideal structure's. The cell has a uniform background of opposite charge, and no free carriers. The record is for this charge alone, which needn't be the stable one.", "method": "r²SCAN, with plane waves and PAW, in a fixed periodic cell of 128 sites, in which the faults lie 17 Å apart and the guest 10.6 Å from its images. The learned potential PET-MAD, which knows no charge, relaxed 16 starts, with the guest or its neighbours pushed off each site. r²SCAN relaxed every atom, from each ideal site, shaken and without symmetry. The plane waves faded out smoothly about a cutoff of 390 eV, with Gaussian smearing of 0.01 eV, and energies are taken to zero width. The k-mesh was 2×2×1, shifted off Γ. The DFT code's search for lower electronic states ran on each final structure, and included magnetic ones. HSE06 and PBEsol repeated the main sites as single points on r²SCAN's structures, at 300 and 300 eV. The structures were scaled by 0.996 for PBEsol, which brings the pure host to that functional's own volume. There is no spin–orbit coupling, and no vibration or temperature. Neighbours are listed out to 3.23 Å, or to 1.22 times the nearest one's distance if that is more.", "known_errors": "No segregation energy has been checked against a measurement. Wider or longer cells moved ten guests' energies by 0.003 eV (3%) on average, and at most by 0.019. A search with about three times the starts, and harder shakes, changed one of 32 cases drawn at random by over 0.01 eV: an interstitial H, by 0.08. None of those guests had a lone pair.", "doubts": ["Some of these results are doubtful; see the notes after them."], "segregation_energy_on_the_site_nearest_the_fault's_middle_eV": {"r2SCAN": -0.402, "HSE06": -0.403, "PBEsol": -0.317}, "agreement": "The methods agree on the sign. They span 0.086, or 23% of their mean size.", "sites": [{"height_ang": -1.04, "segregation_energy_eV": {"r2SCAN": -0.402, "HSE06": -0.403, "PBEsol": -0.317}, "r2SCAN": {"without_the_guest": {"neighbours_ang": "1 As at 2.645, 2 As at 2.674, 1 In at 2.766", "bader_charge_e": 0.59}, "neighbours_ang": "1 As at 2.480, 2 As at 2.529, 1 In at 2.726", "move_off_the_site_ang": 0.01, "bader_charge_e": 0.28, "gap_on_a_mesh_that_misses_the_band_edges_eV": 0.85}}, {"height_ang": -3.22, "segregation_energy_eV": {"r2SCAN": 0.06, "HSE06": 0.071, "PBEsol": 0.057}, "r2SCAN": {"without_the_guest": {"neighbours_ang": "2 As at 2.641, 1 As at 2.658, 1 As at 2.696", "bader_charge_e": 0.84}, "neighbours_ang": "2 As at 2.490, 1 As at 2.497, 1 As at 2.555", "move_off_the_site_ang": 0.03, "bader_charge_e": 0.52, "gap_on_a_mesh_that_misses_the_band_edges_eV": 0.76}}, {"height_ang": -5.46, "segregation_energy_eV": {"r2SCAN": -0.072}, "r2SCAN": {"without_the_guest": {"neighbours_ang": "2 As at 2.638, 2 As at 2.645", "bader_charge_e": 0.84}, "neighbours_ang": "1 As at 2.474, 1 As at 2.485, 2 As at 2.497", "move_off_the_site_ang": 0.03, "bader_charge_e": 0.54, "gap_on_a_mesh_that_misses_the_band_edges_eV": 0.89}}, {"height_ang": -7.54, "role": "the reference", "stands_at_eV": 0.0, "r2SCAN": {"without_the_guest": {"neighbours_ang": "3 As at 2.647, 1 As at 2.651", "bader_charge_e": 0.84}, "neighbours_ang": "1 As at 2.486, 3 As at 2.494", "move_off_the_site_ang": 0.03, "bader_charge_e": 0.54, "gap_on_a_mesh_that_misses_the_band_edges_eV": 0.9}}], "clean_fault_r2SCAN": {"energy_mJ_per_m2": 436, "expansion_along_the_normal_ang": 0.04, "volume_for_each_site_ang3": 28.57}, "perfect_crystal_r2SCAN": {"space_group": "F-43m (216)", "unstrained_cell_to_which_the_indices_refer": {"a_ang": 6.109, "b_ang": 6.109, "c_ang": 6.109, "alpha": 90.0, "beta": 90.0, "gamma": 90.0}, "bulk_modulus_at_fixed_shape_and_sites_GPa": 57, "unstrained_gap_eV": 0.09}, "structures_r2SCAN": {"about": "The atoms are those nearest the guest, in Å from it, with z along the fault's normal.", "cell_ang": [[8.64, -6.109, 0.0], [8.64, 6.109, 0.0], [0.0, 0.0, 34.639]], "at_a_height_of_-1.04_ang": ["Ge 0.000 0.000 0.000", "As 0.000 -1.285 -2.121", "As 2.053 1.475 -0.070", "As -2.053 1.475 -0.070", "In 0.000 -1.784 2.060", "As 2.119 2.649 2.095", "As -2.120 2.649 2.095", "In -2.177 -2.867 -2.154", "In 2.177 -2.867 -2.154", "In 4.310 -0.049 -0.008", "In -4.310 -0.049 -0.008", "As 0.000 -0.433 4.310", "In 0.000 0.161 -4.392", "In 2.112 3.187 -2.215", "In -2.112 3.187 -2.215", "As -2.155 -3.370 2.092", "As 2.155 -3.370 2.092", "In 0.000 4.288 2.077"], "at_the_reference": ["Ge 0.000 0.000 0.000", "As -0.001 -1.437 -2.029", "As 0.000 -1.429 2.042", "As -2.039 1.437 -0.050", "As 2.039 1.436 -0.051", "In -2.171 -3.020 2.061", "In 2.172 -3.020 2.061", "In -2.111 3.029 2.111", "In 2.112 3.029 2.111", "In -0.001 0.045 -4.273", "In 4.297 -0.041 0.024", "In -4.298 -0.040 0.024", "In 2.111 3.030 -2.224", "In -2.113 3.030 -2.224", "In -2.174 -3.028 -2.177", "In 2.172 -3.028 -2.177", "In 0.002 0.054 4.319"]}, "notes_on_the_results": {"doubts": ["The two farthest sites differ by 0.072 eV, or 18% of the largest energy near the fault, so the reference is that uncertain."]}, "run_times": ["r²SCAN relaxation of the perfect crystal, in the DFT code (2 atoms): 10 s on 8 vCPUs (AMD EPYC).", "a search of a boundary's structures on the learned potential PET-MAD (32 atoms): 30 s on 16 vCPUs (AMD EPYC).", "r²SCAN relaxation of a fault, with single points of it and of the perfect crystal, in the DFT code (32 atoms): 606 s on 16 vCPUs (AMD EPYC 9755).", "a search of a guest's sites and forms on the learned potential PET-MAD (128 atoms): 51 s on 16 vCPUs (Intel Xeon).", "r²SCAN runs of the wide cell without a guest, in the DFT code, 2 runs (128 atoms): 19 to 507 s each on 16 vCPUs (AMD EPYC, Intel Xeon).", "r²SCAN relaxation and single point of a guest at one site, in the DFT code, 4 runs (128 atoms): 704 to 1,983 s each on 16 vCPUs (Intel Xeon).", "HSE06 single points on r²SCAN's structures, in the DFT code (128 atoms): 1,451 s on 32 vCPUs (Intel Xeon).", "PBEsol search for the perfect crystal's volume, in the DFT code (2 atoms): 4 s on 8 vCPUs (AMD EPYC).", "PBEsol single points on r²SCAN's structures, in the DFT code, 3 runs (128 atoms): 149 to 483 s each on 16 vCPUs (AMD EPYC, Intel Xeon 6975P-C, Intel Xeon Platinum 8259CL)."]}